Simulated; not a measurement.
{"material": "Cmc2₁ Ag₅SbS₄(010) on F-43m AlSb(111)B", "family": "junctions of semiconductors and insulators", "design": {"substrate": "AlSb", "film": "Ag5SbS4", "fit": 1}, "method": "One abrupt interface between two stoichiometric slabs in vacuum, at 0 K, with the film strained to the substrate. Each crystal was relaxed beforehand in r²SCAN+rVV10 in VASP. The learned potential PET-MAD ranked its faces and endings, and with D3 chose the arrangement, and but for a ferromagnet set the film's thinning and inner displacements and each slab's far face, which DFT holds as they are. r²SCAN+rVV10 in our DFT code (PAW, 480 eV, dipole correction) relaxed up to 6 Å on each side of the interface, and the same atoms of each slab alone, for up to three pairs of endings. The values are those of the pair with the highest work of separation less what its two cuts cost in the potential. Band edges are those of the unstrained bulk crystals in HSE06, plus any spin–orbit shift from r²SCAN in VASP, lined up by the atoms' potentials in each slab's middle, and followed to the interface along any field there.", "check_against_measurements": {"summary": "The valence offsets were compared with published measurements on 103 pairs, whatever face was measured, and the conduction offsets on 40, many of them derived from measured gaps. They were 0.91 and 0.93 eV off (root mean square). Half of the valence offsets were within 0.38 eV, but 19 missed by over 1 eV, and the worst by 3.9 eV. Sorted afterwards, those with a face that is said to be made neutral by a partly filled plane, or with a warning of a field, did no better than predicting no change, and those with a gap of over 6 eV were about 1.2 eV off. The work and the dipole are unchecked. About a fifth of the library was added after this comparison: most of its magnets, ordered alloys and semimetals, every crystal of over 24 atoms, and those with Pr, Nd or a noble gas.", "properties": {"valence offset": {"bar": "missed, with a mean error in a change of 0.92 eV, against a bar of 0.35 and 1.76 for predicting no change", "least_change_taken_as_resolved": "0.95 eV"}, "conduction offset": {"bar": "missed, with a mean error in a change of 0.70 eV, against a bar of 0.35 and 1.42 for predicting no change", "least_change_taken_as_resolved": "0.95 eV"}}}, "warnings": ["Nothing tests whether the two crystals would react, or whether this interface could be grown. Other faces, endings or oxygen contents can give very different values."], "caution": "Some of these results are doubtful; see the notes after them.", "substrate": {"formula": "AlSb", "space_group": "F-43m", "lattice_lengths_A": [6.165, 6.165, 6.165], "face": "(111)B", "cells_in_the_ending": 4, "outer_planes_before_relaxing": "Sb₃, Al₄ at 0.9 Å", "hse06_gap_eV": 1.55, "spin_orbit_coupling_included": true, "bare_ionisation_energy_eV": 5.58, "bare_electron_affinity_eV": 4.03}, "film": {"formula": "Ag5SbS4", "space_group": "Cmc2_1", "lattice_lengths_A": [7.787, 12.319, 8.581], "face": "(010)", "cells_in_the_ending": 1, "outer_planes_before_relaxing": "S₂, Sb at 0.8 Å, Ag₃ at 1.3 Å, Ag₂ at 2.1 Å", "hse06_gap_eV": 1.48, "spin_orbit_coupling_included": true, "bare_ionisation_energy_eV": 6.32, "bare_electron_affinity_eV": 4.84}, "fit": "2 cells of Ag₅SbS₄(010) on 8 of AlSb(111)B, with [001] along [10-1], in 131.7 Å² and 272 atoms; the film is strained by +1.6% and −3.0% in the plane and +1.2% along its normal", "values": {"valence_offset_eV": -0.19, "conduction_offset_eV": -0.26, "work_of_separation_J_per_m2": 1.09, "shortest_distance_across_A": 2.39, "interface_dipole_eV": 0.55, "alignment": "staggered (type II), with the lower conduction edge in Ag₅SbS₄ and the higher valence edge in AlSb"}, "standard_errors": {}, "definitions": {"valence_offset_eV": "The film's valence edge less the substrate's.", "conduction_offset_eV": "The film's conduction edge less the substrate's.", "work_of_separation_J_per_m2": "The energy to part the interface into two relaxed slabs, with the film still strained.", "shortest_distance_across_A": "The shortest distance between an atom of the substrate and one of the film.", "interface_dipole_eV": "How far joining raises the film's levels against the substrate's, from where a common vacuum level puts them."}, "search": ["the learned potential PET-MAD, with D3's dispersion, relaxed 32 placings, and has a work of separation of 0.86 J/m² for this one", "AlSb(111)B is made neutral by a partly filled outer plane, and ends, before relaxing and in 4 cells of its face, in Sb₃, Al₄ at 0.9 Å", "Ag₅SbS₄ ends, before relaxing and in one cell of its face, in S₂, Sb at 0.8 Å, Ag₃ at 1.3 Å, Ag₂ at 2.1 Å"], "other_endings": [], "bonding": "shortest distance across 2.39 Å (S–Al, the film's atom first); contacts within 1.17 times their covalent radii and 0.7 Å of both atoms' shortest: S–Al 4.6 per nm² at 2.39–2.55 Å, S–Sb 1.5 per nm² at 2.45–2.46 Å, Ag–Sb 4.6 per nm² at 2.70–3.29 Å", "structure": {"cell_A": [[8.719, 0.0, 0.0], [0.0, 15.102, 0.0], [0.0, 0.0, 64.0]], "symbols": "Sb Al Al Al Al Sb Sb Sb Sb Al Al Al Al Sb Sb Sb Sb Al Al Al Al Sb Sb Sb Sb Al Al Al Al Sb Sb Sb Sb Al Al Al Al Sb Sb Sb Sb Al Al Al Al Sb Sb Sb Sb Al Al Al Al Sb Sb Sb Sb Al Al Al Al Sb Sb Sb Sb Al Al Al Al Sb Sb Sb Sb Al Al Al Al Sb Sb Sb Sb Al Al Al Al Sb Sb Sb Sb Al Al Al Al Sb Sb Sb Sb Al Al Al Al Sb Sb Sb Sb Al Al Al Al Sb Sb Sb S S Sb Ag Ag Ag Ag Ag S S S S Ag Ag Ag Ag Ag Sb S S S S Sb Ag Ag Ag Ag Ag S S S S Ag Ag Ag Ag Ag Sb S S S S Sb Ag Ag Ag Ag Ag S S S S Ag Ag Ag Ag Ag Sb S S S S Sb Ag Ag Ag Ag Ag S S S S Ag Ag Ag Ag Ag Sb S S S S Sb Ag Ag Ag Ag Ag S S S S Ag Ag Ag Ag Ag Sb S S S S Sb Ag Ag Ag Ag Ag S S S S Ag Ag Ag Ag Ag Sb S S S S Sb Ag Ag Ag Ag Ag S S S S Ag Ag Ag Ag Ag Sb S S S S Sb Ag Ag Ag Ag Ag S S S S Ag Ag Ag Ag Ag Sb S S", "substrate_atoms": 112, "positions_from_the_learned_potential_A": [[6.53, 13.84, 6.89], [8.47, 14.96, 8.58], [2.19, 4.05, 8.6], [4.6, 14.97, 8.59], [6.55, 3.78, 9.52], [2.17, 1.25, 9.12], [4.34, 5.06, 9.81], [6.54, 1.23, 9.82], [0.04, 5.06, 9.82], [2.18, 1.26, 12.08], [4.37, 5.03, 12.45], [6.54, 1.27, 12.45], [8.71, 5.03, 12.45], [4.36, 2.52, 13.23], [6.54, 6.29, 13.23], [8.72, 2.52, 13.23], [2.18, 6.29, 13.23], [4.36, 2.52, 15.9], [6.54, 6.29, 15.9], [8.72, 2.52, 15.9], [2.18, 6.29, 15.9], [6.54, 3.78, 16.79], [8.72, 7.55, 16.79], [2.18, 3.78, 16.79], [0.0, 0.0, 16.79], [6.54, 3.78, 19.46], [8.72, 7.55, 19.46], [2.18, 3.78, 19.46], [0.0, 0.0, 19.46], [8.72, 5.03, 20.35], [6.54, 1.26, 20.35], [4.36, 5.03, 20.35], [2.18, 1.26, 20.35], [8.72, 5.03, 23.02], [6.54, 1.26, 23.02], [4.36, 5.03, 23.02], [2.18, 1.26, 23.02], [2.18, 6.29, 23.91], [8.72, 2.52, 23.91], [6.54, 6.29, 23.91], [4.36, 2.52, 23.91], [2.21, 6.31, 26.59], [0.03, 2.52, 26.53], [6.46, 6.27, 26.6], [4.37, 2.51, 26.55], [8.69, 0.03, 27.48], [2.19, 3.77, 27.42], [4.31, 0.01, 27.42], [6.57, 3.74, 27.43], [8.68, 0.13, 30.14], [2.05, 3.53, 30.05], [0.4, 7.14, 29.97], [6.64, 3.61, 30.06], [4.33, 4.84, 30.62], [6.41, 1.21, 31.2], [0.02, 4.84, 31.21], [2.17, 6.29, 6.89], [4.11, 7.41, 8.58], [6.55, 11.6, 8.6], [0.24, 7.42, 8.59], [2.19, 11.33, 9.52], [6.53, 8.81, 9.12], [8.7, 12.61, 9.81], [2.18, 8.78, 9.82], [4.4, 12.61, 9.82], [6.54, 8.81, 12.08], [0.01, 12.58, 12.45], [2.18, 8.82, 12.45], [4.35, 12.58, 12.45], [8.72, 10.07, 13.23], [2.18, 13.84, 13.23], [4.36, 10.07, 13.23], [6.54, 13.84, 13.23], [8.72, 10.07, 15.9], [2.18, 13.84, 15.9], [4.36, 10.07, 15.9], [6.54, 13.84, 15.9], [2.18, 11.33, 16.79], [4.36, 15.1, 16.79], [6.54, 11.33, 16.79], [4.36, 7.55, 16.79], [2.18, 11.33, 19.46], [4.36, 15.1, 19.46], [6.54, 11.33, 19.46], [4.36, 7.55, 19.46], [4.36, 12.58, 20.35], [2.18, 8.81, 20.35], [8.72, 12.58, 20.35], [6.54, 8.81, 20.35], [4.36, 12.58, 23.02], [2.18, 8.81, 23.02], [8.72, 12.58, 23.02], [6.54, 8.81, 23.02], [6.54, 13.84, 23.91], [4.36, 10.07, 23.91], [2.18, 13.84, 23.91], [0.0, 10.07, 23.91], [6.53, 13.87, 26.57], [4.3, 10.04, 26.58], [2.12, 13.87, 26.55], [0.02, 10.03, 26.54], [4.35, 7.6, 27.67], [6.54, 11.29, 27.33], [8.67, 7.5, 27.43], [2.14, 11.35, 27.44], [3.99, 7.55, 30.38], [6.65, 12.12, 29.76], [4.17, 0.23, 30.06], [1.89, 11.26, 30.07], [0.0, 12.77, 31.22], [1.78, 8.9, 31.27], [4.17, 12.68, 30.55], [0.66, 8.75, 57.11], [0.67, 4.79, 57.1], [7.99, 10.55, 56.34], [8.55, 6.77, 55.81], [2.59, 9.16, 55.65], [2.6, 4.42, 55.63], [5.32, 8.21, 54.46], [5.37, 5.27, 54.47], [2.95, 6.78, 54.41], [4.35, 10.54, 54.41], [0.03, 10.54, 53.91], [7.21, 6.76, 53.76], [1.16, 5.32, 53.31], [1.13, 8.22, 53.34], [7.17, 4.39, 52.43], [7.16, 9.14, 52.46], [3.79, 6.75, 52.07], [3.53, 10.55, 51.99], [5.01, 4.75, 51.16], [5.01, 8.77, 51.17], [0.64, 4.99, 50.78], [0.66, 8.53, 50.79], [7.88, 6.77, 49.98], [8.38, 10.52, 49.64], [2.72, 5.39, 49.41], [2.75, 8.19, 49.42], [5.49, 4.44, 48.63], [5.55, 9.08, 48.64], [2.86, 10.56, 48.22], [4.4, 6.77, 48.05], [0.04, 6.77, 47.67], [7.21, 10.56, 47.49], [1.18, 9.08, 47.08], [1.13, 4.44, 47.09], [7.11, 8.2, 46.29], [7.08, 5.4, 46.3], [4.02, 10.52, 46.07], [3.52, 6.77, 45.73], [5.01, 8.53, 44.92], [5.01, 5.0, 44.93], [0.64, 8.77, 44.55], [0.66, 4.75, 44.55], [7.88, 10.55, 43.75], [8.38, 6.74, 43.41], [2.72, 9.17, 43.18], [2.75, 4.42, 43.19], [5.49, 8.22, 42.39], [5.55, 5.31, 42.41], [2.86, 6.78, 41.98], [4.4, 10.55, 41.81], [0.04, 10.54, 41.43], [7.21, 6.79, 41.26], [1.18, 5.3, 40.84], [1.13, 8.21, 40.85], [7.11, 4.43, 40.06], [7.08, 9.18, 40.06], [4.02, 6.74, 39.83], [3.52, 10.55, 39.49], [5.01, 4.75, 38.69], [5.01, 8.77, 38.7], [0.64, 4.99, 38.31], [0.66, 8.53, 38.32], [7.97, 6.78, 37.37], [8.25, 10.53, 37.26], [2.67, 5.15, 36.78], [2.76, 8.04, 37.06], [5.73, 4.52, 36.29], [5.64, 9.15, 36.25], [2.83, 10.27, 35.65], [4.52, 6.73, 35.74], [0.23, 6.71, 35.06], [7.37, 10.52, 34.91], [1.42, 8.91, 34.03], [1.39, 4.33, 33.6], [7.26, 8.07, 33.83], [7.37, 5.02, 33.83], [4.29, 9.98, 33.69], [3.58, 6.57, 33.52], [5.27, 8.14, 32.27], [4.91, 4.57, 32.99], [0.66, 1.2, 57.11], [0.67, 12.34, 57.1], [7.99, 3.0, 56.34], [8.55, 14.32, 55.81], [2.59, 1.61, 55.65], [2.6, 11.97, 55.63], [5.32, 0.66, 54.46], [5.37, 12.82, 54.47], [2.95, 14.33, 54.41], [4.35, 2.99, 54.41], [0.03, 2.99, 53.91], [7.21, 14.31, 53.76], [1.16, 12.87, 53.31], [1.13, 0.67, 53.34], [7.17, 11.95, 52.43], [7.16, 1.59, 52.46], [3.79, 14.3, 52.07], [3.53, 2.99, 51.99], [5.01, 12.3, 51.16], [5.01, 1.22, 51.17], [0.64, 12.54, 50.78], [0.66, 0.98, 50.79], [7.88, 14.32, 49.98], [8.38, 2.97, 49.64], [2.72, 12.94, 49.41], [2.75, 0.64, 49.42], [5.49, 11.99, 48.63], [5.55, 1.53, 48.64], [2.86, 3.01, 48.22], [4.4, 14.32, 48.05], [0.04, 14.32, 47.67], [7.21, 3.01, 47.49], [1.18, 1.53, 47.08], [1.13, 11.99, 47.09], [7.11, 0.65, 46.29], [7.08, 12.95, 46.3], [4.02, 2.97, 46.07], [3.52, 14.32, 45.73], [5.01, 0.98, 44.92], [5.01, 12.55, 44.93], [0.64, 1.22, 44.55], [0.66, 12.3, 44.55], [7.88, 3.0, 43.75], [8.38, 14.29, 43.41], [2.72, 1.62, 43.18], [2.75, 11.97, 43.19], [5.49, 0.66, 42.39], [5.55, 12.86, 42.41], [2.86, 14.33, 41.98], [4.4, 3.0, 41.81], [0.04, 2.99, 41.43], [7.21, 14.34, 41.26], [1.18, 12.85, 40.84], [1.13, 0.66, 40.85], [7.11, 11.98, 40.06], [7.08, 1.63, 40.06], [4.02, 14.3, 39.83], [3.52, 3.0, 39.49], [5.01, 12.3, 38.69], [5.01, 1.22, 38.7], [0.64, 12.54, 38.31], [0.66, 0.98, 38.32], [7.8, 14.31, 37.64], [8.14, 3.01, 37.43], [2.76, 12.52, 36.96], [2.77, 0.28, 37.27], [5.71, 12.0, 36.18], [4.91, 1.77, 35.93], [2.68, 3.01, 35.23], [4.38, 14.23, 35.72], [8.42, 14.35, 35.23], [7.12, 2.81, 35.18], [0.85, 1.43, 35.18], [1.04, 11.93, 34.67], [6.6, 0.59, 33.85], [7.19, 12.8, 33.54], [3.1, 1.49, 33.24], [2.88, 13.91, 33.8], [2.09, 1.29, 30.71], [4.72, 12.45, 32.91]], "relaxed_positions_A": [[6.53, 13.84, 6.89], [8.47, 14.96, 8.58], [2.19, 4.05, 8.6], [4.6, 14.97, 8.59], [6.55, 3.78, 9.52], [2.17, 1.25, 9.12], [4.34, 5.06, 9.81], [6.54, 1.23, 9.82], [0.04, 5.06, 9.82], [2.18, 1.26, 12.08], [4.37, 5.03, 12.45], [6.54, 1.27, 12.45], [8.71, 5.03, 12.45], [4.36, 2.52, 13.23], [6.54, 6.29, 13.23], [8.72, 2.52, 13.23], [2.18, 6.29, 13.23], [4.36, 2.52, 15.9], [6.54, 6.29, 15.9], [8.72, 2.52, 15.9], [2.18, 6.29, 15.9], [6.54, 3.78, 16.79], [8.72, 7.55, 16.79], [2.18, 3.78, 16.79], [0.0, 0.0, 16.79], [6.54, 3.78, 19.46], [8.72, 7.55, 19.46], [2.18, 3.78, 19.46], [0.0, 0.0, 19.46], [8.72, 5.03, 20.35], [6.54, 1.26, 20.35], [4.36, 5.03, 20.35], [2.18, 1.26, 20.35], [8.72, 5.03, 23.02], [6.54, 1.26, 23.02], [4.36, 5.03, 23.02], [2.18, 1.26, 23.02], [2.18, 6.29, 23.91], [8.72, 2.52, 23.91], [6.54, 6.29, 23.91], [4.36, 2.52, 23.91], [2.19, 6.33, 26.61], [0.03, 2.51, 26.55], [6.54, 6.3, 26.6], [4.39, 2.53, 26.57], [8.73, 0.01, 27.48], [2.2, 3.79, 27.44], [4.33, 0.02, 27.49], [6.6, 3.76, 27.45], [8.67, 0.05, 30.14], [2.09, 3.68, 30.1], [-0.07, 7.63, 30.2], [6.73, 3.7, 30.12], [4.47, 5.02, 30.67], [6.47, 1.26, 31.21], [0.06, 5.08, 31.21], [2.17, 6.29, 6.89], [4.11, 7.41, 8.58], [6.55, 11.6, 8.6], [0.24, 7.42, 8.59], [2.19, 11.33, 9.52], [6.53, 8.81, 9.12], [8.7, 12.61, 9.81], [2.18, 8.78, 9.82], [4.4, 12.61, 9.82], [6.54, 8.81, 12.08], [0.01, 12.58, 12.45], [2.18, 8.82, 12.45], [4.35, 12.58, 12.45], [8.72, 10.07, 13.23], [2.18, 13.84, 13.23], [4.36, 10.07, 13.23], [6.54, 13.84, 13.23], [8.72, 10.07, 15.9], [2.18, 13.84, 15.9], [4.36, 10.07, 15.9], [6.54, 13.84, 15.9], [2.18, 11.33, 16.79], [4.36, 15.1, 16.79], [6.54, 11.33, 16.79], [4.36, 7.55, 16.79], [2.18, 11.33, 19.46], [4.36, 15.1, 19.46], [6.54, 11.33, 19.46], [4.36, 7.55, 19.46], [4.36, 12.58, 20.35], [2.18, 8.81, 20.35], [8.72, 12.58, 20.35], [6.54, 8.81, 20.35], [4.36, 12.58, 23.02], [2.18, 8.81, 23.02], [8.72, 12.58, 23.02], [6.54, 8.81, 23.02], [6.54, 13.84, 23.91], [4.36, 10.07, 23.91], [2.18, 13.84, 23.91], [0.0, 10.07, 23.91], [6.53, 13.86, 26.6], [4.34, 10.06, 26.58], [2.17, 13.84, 26.58], [0.02, 10.04, 26.55], [4.37, 7.58, 27.56], [6.56, 11.3, 27.37], [8.71, 7.55, 27.52], [2.16, 11.33, 27.47], [4.45, 7.77, 30.27], [6.7, 11.18, 30.01], [4.22, 0.19, 30.18], [2.01, 11.31, 30.15], [-0.06, 12.63, 31.19], [2.1, 8.91, 31.26], [4.37, 12.56, 30.56], [0.59, 8.74, 57.12], [0.6, 4.78, 57.12], [7.92, 10.54, 56.36], [8.48, 6.77, 55.83], [2.52, 9.15, 55.66], [2.53, 4.42, 55.64], [5.25, 8.2, 54.47], [5.3, 5.26, 54.48], [2.88, 6.77, 54.43], [4.28, 10.53, 54.43], [-0.04, 10.54, 53.93], [7.14, 6.76, 53.78], [1.09, 5.31, 53.33], [1.06, 8.21, 53.36], [7.1, 4.39, 52.45], [7.09, 9.14, 52.47], [3.72, 6.75, 52.09], [3.46, 10.54, 52.01], [4.94, 4.75, 51.17], [4.94, 8.77, 51.18], [0.57, 4.99, 50.8], [0.59, 8.52, 50.81], [7.81, 6.77, 50.0], [8.31, 10.51, 49.66], [2.64, 5.39, 49.43], [2.68, 8.19, 49.44], [5.42, 4.43, 48.64], [5.47, 9.08, 48.66], [2.79, 10.55, 48.24], [4.33, 6.77, 48.06], [-0.03, 6.76, 47.68], [7.14, 10.56, 47.51], [1.11, 9.07, 47.09], [1.06, 4.43, 47.1], [7.04, 8.2, 46.31], [7.01, 5.39, 46.31], [3.95, 10.51, 46.08], [3.45, 6.76, 45.74], [4.94, 8.52, 44.94], [4.94, 4.99, 44.95], [0.57, 8.76, 44.56], [0.59, 4.74, 44.57], [7.81, 10.54, 43.76], [8.31, 6.73, 43.42], [2.64, 9.16, 43.19], [2.68, 4.41, 43.2], [5.42, 8.21, 42.41], [5.47, 5.3, 42.42], [2.79, 6.78, 42.0], [4.33, 10.54, 41.83], [-0.03, 10.54, 41.45], [7.14, 6.78, 41.27], [1.11, 5.3, 40.86], [1.06, 8.21, 40.87], [7.04, 4.42, 40.07], [7.01, 9.17, 40.08], [3.95, 6.74, 39.85], [3.45, 10.54, 39.51], [4.94, 4.75, 38.7], [4.94, 8.77, 38.71], [0.57, 4.99, 38.32], [0.59, 8.52, 38.33], [7.86, 6.79, 37.39], [8.28, 10.53, 37.17], [2.51, 5.01, 36.7], [2.61, 7.9, 37.08], [5.64, 4.45, 36.24], [5.45, 9.2, 36.28], [2.78, 10.19, 35.7], [4.41, 6.62, 35.95], [-0.17, 6.89, 34.98], [7.22, 10.46, 34.93], [1.38, 8.76, 34.04], [1.56, 4.91, 33.66], [6.5, 8.15, 33.79], [7.47, 4.83, 33.72], [4.2, 9.8, 33.63], [3.88, 6.83, 33.57], [6.6, 8.87, 30.78], [4.99, 4.63, 33.04], [0.59, 1.19, 57.12], [0.6, 12.33, 57.12], [7.92, 2.99, 56.36], [8.48, 14.32, 55.83], [2.52, 1.6, 55.66], [2.53, 11.97, 55.64], [5.25, 0.65, 54.47], [5.3, 12.81, 54.48], [2.88, 14.32, 54.43], [4.28, 2.98, 54.43], [-0.04, 2.99, 53.93], [7.14, 14.31, 53.78], [1.09, 12.86, 53.33], [1.06, 0.66, 53.36], [7.1, 11.94, 52.45], [7.09, 1.58, 52.47], [3.72, 14.3, 52.09], [3.46, 2.99, 52.01], [4.94, 12.3, 51.17], [4.94, 1.21, 51.18], [0.57, 12.54, 50.8], [0.59, 0.97, 50.81], [7.81, 14.32, 50.0], [8.31, 2.96, 49.66], [2.64, 12.94, 49.43], [2.68, 0.64, 49.44], [5.42, 11.98, 48.64], [5.47, 1.53, 48.66], [2.79, 3.0, 48.24], [4.33, 14.32, 48.06], [-0.03, 14.31, 47.68], [7.14, 3.01, 47.51], [1.11, 1.52, 47.09], [1.06, 11.98, 47.1], [7.04, 0.65, 46.31], [7.01, 12.95, 46.31], [3.95, 2.96, 46.08], [3.45, 14.32, 45.74], [4.94, 0.97, 44.94], [4.94, 12.54, 44.95], [0.57, 1.21, 44.56], [0.59, 12.3, 44.57], [7.81, 2.99, 43.76], [8.31, 14.29, 43.42], [2.64, 1.61, 43.19], [2.68, 11.96, 43.2], [5.42, 0.66, 42.41], [5.47, 12.85, 42.42], [2.79, 14.33, 42.0], [4.33, 2.99, 41.83], [-0.03, 2.99, 41.45], [7.14, 14.33, 41.27], [1.11, 12.85, 40.86], [1.06, 0.66, 40.87], [7.04, 11.97, 40.07], [7.01, 1.62, 40.08], [3.95, 14.29, 39.85], [3.45, 2.99, 39.51], [4.94, 12.3, 38.7], [4.94, 1.21, 38.71], [0.57, 12.54, 38.32], [0.59, 0.97, 38.33], [7.74, 14.31, 37.63], [8.07, 3.01, 37.48], [2.66, 12.5, 36.91], [2.71, 0.29, 37.27], [5.65, 12.05, 36.17], [4.79, 1.75, 35.65], [2.59, 3.02, 35.02], [4.29, 14.25, 35.72], [8.43, 14.29, 35.25], [7.09, 2.76, 35.24], [0.84, 1.38, 35.16], [1.05, 11.76, 34.56], [6.81, 0.6, 33.81], [7.22, 12.75, 33.57], [3.07, 1.38, 33.14], [2.89, 13.8, 33.72], [2.09, 1.35, 30.64], [4.75, 12.28, 32.97]], "largest_force_eV_per_A": 0.05}, "notes_on_the_results": {"known_limit": "The crystals have begun to react or mix, which the values include, where atoms have lost at least half of their shortest bonds to their own crystal and are bonded to the other: 2 S of Ag₅SbS₄ (from Ag to Al). Our DFT code often warns that a k-mesh, which is shifted off Γ, lacks the crystal's symmetry. For 107 bulk crystals with that warning, the HSE06 gaps were within 0.1 eV of VASP's. Its effect on the slabs is untested.", "warnings": ["Alone, the slab of AlSb has states deep in its gap, as a face that isn't fully reconstructed does. Its bare levels, the dipole and the work may therefore be far from a real surface's.", "The interface has rearranged, moving an atom of S in Ag₅SbS₄ by 3.4 Å. The work includes that, and another search could end elsewhere."]}, "run_times": ["structure search with the learned potential PET-MAD and D3 (272 atoms): 804 s on 16 vCPUs (AMD EPYC).", "r²SCAN+rVV10 potentials and edges of a bulk crystal in our DFT code, 2 runs (2 to 20 atoms): 8 to 12 s each on 16 vCPUs (AMD EPYC).", "HSE06 band edges of a bulk crystal in our DFT code (2 atoms): 15 s on 16 vCPUs (AMD EPYC).", "HSE06 band edges of a bulk crystal in our DFT code (20 atoms): 11 s on 60 vCPUs (AMD EPYC).", "r²SCAN+rVV10 relaxation of a slab in our DFT code, 3 runs (112 to 272 atoms): 108 to 2,132 s each on 16 vCPUs (AMD EPYC).", "r²SCAN+rVV10 single point of a slab in our DFT code (272 atoms): 980 s on 60 vCPUs (AMD EPYC).", "r²SCAN+rVV10 single point of a slab in our DFT code, 2 runs (112 to 160 atoms): 97 to 263 s each on 16 vCPUs (AMD EPYC)."]}